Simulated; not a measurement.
{"material": "Im-3m Mo(100) on R-3m SrCeN₂(10-14)", "family": "metals on semiconductors and insulators", "design": {"substrate": "SrCeN2", "film": "Mo", "fit": 1}, "method": "One abrupt interface between two stoichiometric slabs in vacuum, at 0 K, with the film strained to the substrate. Each crystal was relaxed beforehand in r²SCAN+rVV10 in VASP. The learned potential PET-MAD ranked its faces and endings, and with D3 chose the arrangement, and but for a ferromagnet set the film's thinning and inner displacements and each slab's far face, which DFT holds as they are. r²SCAN+rVV10 in our DFT code (PAW, 480 eV, dipole correction) relaxed up to 6 Å on each side of the interface, and the same atoms of each slab alone, for up to three pairs of endings. The values are those of the pair with the highest work of separation less what its two cuts cost in the potential. Band edges are those of the unstrained bulk crystals in HSE06, plus any spin–orbit shift from r²SCAN in VASP, lined up by the atoms' potentials in each slab's middle, and followed to the interface along any field there.", "check_against_measurements": {"summary": "The barriers were compared with published measurements on 249 pairs, whatever face was measured and with a pair's two barriers related by its measured gap, and were 0.45 eV off for electrons and 0.53 for holes (root mean square), with the largest misses on wide gaps. Their differences between two substrates under one metal beat predicting none, though for electrons only narrowly without the gaps of over 5 eV, but those between two metals on one substrate didn't: they were 0.44 eV off against 0.38, though 70% of those measured at 0.2 eV or more had the right sign. The works were compared with those of 62 pairs, mostly from liquid drops on ceramics or glass and then raised by 28% (the median by which the solid metals' calculated surface energies exceed their liquids' measured surface tensions), and were 0.76 J/m² too high on average, most of all on nitrides, SiC and diamond, and their differences were worse than predicting none (1.04 against 0.54 J/m²). The dipole is unchecked. Where two metals' barriers were calculated to differ by 0.65 eV or more, the measured difference was typically a third of that, so a ranking of metals is the calculation's, and may not hold in real contacts. The 25 electron barriers that were calculated at 0.6 eV or less, with 1.5 eV or more for holes, were 0.5 eV too low on average. About a fifth of the library was added after this comparison: most of its magnets, ordered alloys and semimetals, every crystal of over 24 atoms, and those with Pr, Nd or a noble gas. Eleven electron barriers with those metals, seven of them Cr's, were then 0.77 eV off, or 0.43 without Cr on BN, which was 2.2 eV too low. Three more were stopped unfinished.", "properties": {"electron barrier": {"bar": "missed, with an error in a change of substrate of 0.63 eV, against a bar of 0.40 and 1.31 for predicting no change", "least_change_taken_as_resolved": "0.65 eV"}, "hole barrier": {"bar": "missed, with an error in a change of substrate of 0.80 eV, against a bar of 0.40 and 1.71 for predicting no change", "least_change_taken_as_resolved": "0.8 eV"}}, "failed": {"a barrier's change between two metals on one substrate": "an error of 0.44 eV, against a bar of 0.40 and 0.38 for predicting no change", "work of separation": "an error in a change of 1.04 J/m², against a bar of 0.45 and 0.54 for predicting no change"}}, "known_limit": "Against measurements of liquid metals on crystals with a gap, this method's works of separation did worse than predicting no change. They are those of ideal, clean faces, and can be many times the measured ones, above all on diamond, SiC and nitrides.", "warnings": ["Nothing tests whether the two crystals would react, or whether this interface could be grown. Other faces, endings or oxygen contents can give very different values."], "substrate": {"formula": "SrCeN2", "space_group": "R-3m", "lattice_lengths_A": [3.631, 3.631, 17.903], "face": "(10-14)", "cells_in_the_ending": 1, "outer_planes_before_relaxing": "SrCeN₂, SrCeN₂ at 2.7 Å", "hse06_gap_eV": 1.97, "spin_orbit_coupling_included": true, "bare_ionisation_energy_eV": 3.58, "bare_electron_affinity_eV": 1.61}, "film": {"formula": "Mo", "space_group": "Im-3m", "lattice_lengths_A": [3.149, 3.149, 3.149], "face": "(100)", "cells_in_the_ending": 1, "outer_planes_before_relaxing": "Mo, Mo at 1.6 Å", "bare_work_function_eV": 3.89}, "fit": "5 cells of Mo(100) on 2 of SrCeN₂(10-14), with [012] along [1-210], in 53.0 Å² and 112 atoms; the film is strained by +3.6% and +3.1% in the plane and −2.0% along its normal", "values": {"electron_barrier_eV": 0.23, "hole_barrier_eV": 1.74, "work_of_separation_J_per_m2": 2.46, "shortest_distance_across_A": 1.96, "interface_dipole_eV": 2.05}, "standard_errors": {}, "definitions": {"electron_barrier_eV": "The substrate's conduction edge less the Fermi level.", "hole_barrier_eV": "The Fermi level less the substrate's valence edge.", "work_of_separation_J_per_m2": "The energy to part the interface into two relaxed slabs, with the film still strained.", "shortest_distance_across_A": "The shortest distance between an atom of the substrate and one of the film.", "interface_dipole_eV": "How far joining raises the film's levels against the substrate's, from where a common vacuum level puts them."}, "search": ["the learned potential PET-MAD, with D3's dispersion, relaxed 32 placings, and has a work of separation of 2.61 J/m² for this one", "SrCeN₂ ends, before relaxing and in one cell of its face, in SrCeN₂, SrCeN₂ at 2.7 Å"], "other_endings": [], "bonding": "shortest distance across 1.96 Å (Mo–N, the film's atom first); contacts within 1.17 times their covalent radii and 0.7 Å of both atoms' shortest: Mo–N 7.6 per nm² at 1.96–2.12 Å, Mo–Ce 1.9 per nm² at 2.44 Å, Mo–Sr 1.9 per nm² at 3.70 Å", "structure": {"cell_A": [[7.263, 0.0, 0.0], [0.0, 7.294, 0.0], [0.0, 0.0, 48.0]], "symbols": "N Sr Ce N N Sr Ce N N Sr Ce N N Sr Ce N N Sr Ce N N Sr Ce N N Sr Ce N N Sr Ce N N Sr Ce N N Sr Ce N N Sr Ce N N Sr Ce N N Sr Ce N N Sr Ce N N Sr Ce N N Sr Ce N N Sr Ce N N Sr Ce N Mo Mo Mo Mo Mo Mo Mo Mo Mo Mo Mo Mo Mo Mo Mo Mo Mo Mo Mo Mo Mo Mo Mo Mo Mo Mo Mo Mo Mo Mo Mo Mo Mo Mo Mo Mo Mo Mo Mo Mo", "substrate_atoms": 72, "positions_from_the_learned_potential_A": [[1.81, 2.22, 7.49], [3.63, 0.12, 7.38], [3.64, 3.73, 7.53], [1.8, 5.39, 7.7], [3.64, 3.94, 9.84], [1.82, 1.91, 10.03], [1.81, 5.59, 9.99], [3.63, 7.19, 10.13], [1.82, 5.77, 12.43], [3.63, 3.74, 12.58], [3.63, 0.09, 12.58], [1.82, 1.71, 12.72], [3.63, 0.28, 15.0], [1.82, 5.55, 15.15], [1.82, 1.9, 15.15], [3.63, 3.52, 15.3], [1.82, 2.09, 17.58], [3.63, 0.06, 17.72], [3.63, 3.71, 17.72], [1.82, 5.32, 17.87], [3.63, 3.9, 20.15], [1.82, 1.87, 20.3], [1.82, 5.52, 20.3], [3.63, 7.13, 20.44], [1.82, 5.71, 22.72], [3.63, 3.68, 22.87], [3.63, 0.03, 22.87], [1.82, 1.65, 23.02], [3.63, 0.24, 25.23], [1.82, 5.47, 25.43], [1.81, 1.84, 25.39], [3.63, 3.46, 25.6], [1.83, 1.87, 28.06], [0.0, 7.29, 27.94], [0.0, 3.62, 28.01], [1.91, 5.31, 28.1], [5.44, 2.22, 7.49], [7.26, 0.12, 7.38], [0.01, 3.73, 7.53], [5.43, 5.39, 7.7], [0.01, 3.94, 9.84], [5.45, 1.91, 10.03], [5.45, 5.59, 9.99], [7.26, 7.19, 10.13], [5.45, 5.77, 12.43], [7.26, 3.74, 12.58], [7.26, 0.09, 12.58], [5.45, 1.71, 12.72], [7.26, 0.28, 15.0], [5.45, 5.55, 15.15], [5.45, 1.9, 15.15], [7.26, 3.52, 15.3], [5.45, 2.09, 17.58], [7.26, 0.06, 17.72], [7.26, 3.71, 17.72], [5.45, 5.32, 17.87], [7.26, 3.9, 20.15], [5.45, 1.87, 20.3], [5.45, 5.52, 20.3], [7.26, 7.13, 20.44], [5.45, 5.71, 22.72], [7.26, 3.68, 22.87], [7.26, 0.03, 22.87], [5.45, 1.65, 23.02], [0.01, 0.24, 25.3], [5.46, 5.49, 25.42], [5.44, 1.85, 25.41], [0.0, 3.49, 25.66], [5.37, 1.94, 27.99], [3.63, 7.28, 27.76], [3.65, 3.6, 28.0], [5.44, 5.4, 28.12], [0.73, 5.83, 40.62], [1.45, 0.72, 39.35], [0.72, 5.83, 37.72], [1.44, 0.72, 36.23], [0.72, 5.84, 34.66], [1.47, 0.73, 33.13], [0.67, 5.95, 31.58], [1.76, 1.28, 29.98], [2.18, 2.91, 40.62], [2.9, 5.1, 39.35], [2.17, 2.91, 37.72], [2.9, 5.1, 36.23], [2.18, 2.91, 34.66], [2.88, 5.14, 33.16], [2.31, 2.97, 31.59], [2.42, 5.33, 30.01], [5.08, 4.37, 40.62], [5.81, 6.56, 39.35], [5.08, 4.37, 37.72], [5.8, 6.56, 36.23], [5.07, 4.36, 34.66], [5.77, 6.54, 33.14], [4.95, 4.3, 31.6], [5.49, 6.0, 29.99], [6.54, 1.45, 40.62], [7.26, 3.64, 39.35], [6.53, 1.45, 37.72], [7.26, 3.64, 36.23], [6.53, 1.44, 34.66], [7.26, 3.64, 33.21], [6.58, 1.32, 31.58], [7.26, 3.63, 30.5], [3.63, 7.29, 40.62], [4.35, 2.18, 39.35], [3.63, 7.29, 37.72], [4.35, 2.18, 36.23], [3.63, 7.28, 34.64], [4.37, 2.13, 33.16], [3.62, 0.0, 31.49], [4.84, 1.93, 30.0]], "relaxed_positions_A": [[1.81, 2.22, 7.49], [3.63, 0.12, 7.38], [3.64, 3.73, 7.53], [1.8, 5.39, 7.7], [3.64, 3.94, 9.84], [1.82, 1.91, 10.03], [1.81, 5.59, 9.99], [3.63, 7.19, 10.13], [1.82, 5.77, 12.43], [3.63, 3.74, 12.58], [3.63, 0.09, 12.58], [1.82, 1.71, 12.72], [3.63, 0.28, 15.0], [1.82, 5.55, 15.15], [1.82, 1.9, 15.15], [3.63, 3.52, 15.3], [1.82, 2.09, 17.58], [3.63, 0.06, 17.72], [3.63, 3.71, 17.72], [1.82, 5.32, 17.87], [3.63, 3.9, 20.15], [1.82, 1.87, 20.3], [1.82, 5.52, 20.3], [3.63, 7.13, 20.44], [1.82, 5.71, 22.72], [3.63, 3.68, 22.87], [3.63, 0.03, 22.87], [1.82, 1.65, 23.02], [3.63, 0.25, 25.22], [1.81, 5.46, 25.44], [1.81, 1.82, 25.42], [3.63, 3.45, 25.64], [1.83, 1.85, 27.98], [-0.01, 7.3, 27.99], [0.01, 3.62, 28.02], [1.93, 5.33, 28.06], [5.44, 2.22, 7.49], [7.26, 0.12, 7.38], [0.01, 3.73, 7.53], [5.43, 5.39, 7.7], [0.01, 3.94, 9.84], [5.45, 1.91, 10.03], [5.45, 5.59, 9.99], [7.26, 7.19, 10.13], [5.45, 5.77, 12.43], [7.26, 3.74, 12.58], [7.26, 0.09, 12.58], [5.45, 1.71, 12.72], [7.26, 0.28, 15.0], [5.45, 5.55, 15.15], [5.45, 1.9, 15.15], [7.26, 3.52, 15.3], [5.45, 2.09, 17.58], [7.26, 0.06, 17.72], [7.26, 3.71, 17.72], [5.45, 5.32, 17.87], [7.26, 3.9, 20.15], [5.45, 1.87, 20.3], [5.45, 5.52, 20.3], [7.26, 7.13, 20.44], [5.45, 5.71, 22.72], [7.26, 3.68, 22.87], [7.26, 0.03, 22.87], [5.45, 1.65, 23.02], [-0.0, 0.24, 25.3], [5.46, 5.47, 25.44], [5.45, 1.83, 25.43], [0.0, 3.48, 25.69], [5.37, 1.94, 27.94], [3.64, 7.27, 27.76], [3.65, 3.58, 28.01], [5.43, 5.4, 28.09], [0.73, 5.8, 40.63], [1.45, 0.7, 39.36], [0.73, 5.8, 37.74], [1.45, 0.69, 36.24], [0.72, 5.82, 34.65], [1.49, 0.72, 33.17], [0.67, 5.98, 31.63], [1.77, 1.31, 29.98], [2.18, 2.89, 40.63], [2.91, 5.07, 39.36], [2.18, 2.89, 37.74], [2.9, 5.07, 36.24], [2.19, 2.88, 34.65], [2.88, 5.12, 33.18], [2.3, 2.92, 31.61], [2.33, 5.31, 29.98], [5.09, 4.35, 40.63], [5.81, 6.53, 39.36], [5.08, 4.34, 37.74], [5.81, 6.53, 36.24], [5.07, 4.34, 34.66], [5.77, 6.52, 33.16], [4.93, 4.22, 31.62], [5.49, 5.89, 30.0], [6.54, 1.43, 40.63], [7.26, 3.61, 39.36], [6.54, 1.43, 37.74], [7.26, 3.61, 36.24], [6.54, 1.41, 34.66], [7.25, 3.62, 33.22], [6.58, 1.34, 31.59], [7.33, 3.74, 30.45], [3.64, 7.26, 40.63], [4.36, 2.16, 39.36], [3.63, 7.26, 37.74], [4.36, 2.15, 36.24], [3.62, 7.25, 34.63], [4.38, 2.09, 33.18], [3.63, -0.0, 31.46], [4.9, 1.92, 30.01]], "largest_force_eV_per_A": 0.043}, "run_times": ["structure search with the learned potential PET-MAD and D3 (112 atoms): 169 s on 16 vCPUs (AMD EPYC).", "r²SCAN+rVV10 potentials and edges of a bulk crystal in our DFT code (4 atoms): 7 s on 16 vCPUs (AMD EPYC).", "HSE06 band edges of a bulk crystal in our DFT code (4 atoms): 21 s on 16 vCPUs (AMD EPYC).", "r²SCAN+rVV10 relaxation of a slab in our DFT code, 2 runs (72 to 112 atoms): 928 to 2,418 s each on 16 vCPUs (AMD EPYC, Intel Xeon).", "r²SCAN+rVV10 single point of a slab in our DFT code (112 atoms): 1,678 s on 60 vCPUs (AMD EPYC).", "r²SCAN+rVV10 single point of a slab in our DFT code (72 atoms): 1,399 s on 16 vCPUs (Intel Xeon).", "r²SCAN+rVV10 relaxation of a slab in our DFT code (40 atoms): 26 s on 16 vCPUs (AMD EPYC).", "r²SCAN+rVV10 single point of a slab in our DFT code (40 atoms): 39 s on 16 vCPUs (Intel Xeon)."]}